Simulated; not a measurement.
{"material": "amorphous Si₈₇Ti₈Ta₅ oxynitride with 6% N", "family": "silicate, aluminate and oxynitride glasses", "design": {"Al": 0, "Mg": 0, "Sr": 0, "La": 0, "Y": 0, "Sc": 0, "Ta": 5, "Ti": 8, "nitrogen": 6}, "nominal_atomic_percent": {"Si": 29.33, "Ti": 2.7, "Ta": 1.69, "O": 62.31, "N": 3.98}, "method": "One small cell of this glass, which a learned potential quenched from the melt. r²SCAN in the DFT code relaxed the atoms without spin, in a cell whose volume the potential had set, and HSE06 was run on the result. A gap lies between a cell's highest filled and lowest empty levels at Γ, so tail and defect states count. The formation energy is from the elements' crystals and O₂ and N₂ molecules, with no correction. The quench is many orders of magnitude faster than any real melt's, and the glass has no hydrogen or pores, so a deposited film may be denser or lighter. This composition may crystallise, unmix or lose nitrogen when it is really melted.", "check_against_measurements": "None of these values has been checked against measurements.", "atoms_in_the_cell": {"N": 3, "O": 50, "Si": 24, "Ta": 1, "Ti": 2}, "shows_crystalline_order": false, "formation_energy_ev_per_atom": -2.807, "r2scan_gap_ev": 1.513, "hse06_gap_ev": 2.69, "relaxation": {"converged": true, "steps": 7, "energy_change_ev": -0.162, "largest_force_left_ev_per_angstrom": 0.055}, "structure_from_the_learned_potential": {"cubic_cell_side_angstrom": 10.645, "positions_angstrom": {"N": [[7.418, 5.372, 6.882], [7.557, 4.053, 1.818], [4.674, 5.902, 6.135]], "O": [[0.844, 5.261, 10.032], [5.0, 0.729, 4.298], [0.203, 9.315, 8.372], [0.993, 6.842, 4.193], [3.341, 5.693, 3.819], [2.556, 1.82, 4.372], [3.18, 2.772, 8.63], [4.653, 8.718, 5.798], [8.436, 5.328, 4.181], [7.518, 6.838, 2.33], [5.916, 5.35, 3.654], [9.944, 3.446, 0.543], [2.329, 7.658, 6.232], [8.796, 0.406, 4.669], [8.394, 1.425, 0.698], [2.594, 0.308, 1.683], [5.478, 7.542, 10.501], [0.077, 2.021, 5.084], [0.087, 7.683, 10.426], [0.266, 0.01, 3.179], [9.066, 4.815, 9.093], [4.061, 1.553, 6.512], [6.631, 8.895, 3.951], [5.47, 1.337, 8.696], [6.615, 10.487, 6.779], [4.54, 9.89, 0.486], [8.999, 8.911, 3.038], [1.406, 0.994, 7.742], [6.907, 9.172, 1.337], [4.499, 3.47, 4.695], [0.469, 3.172, 8.747], [1.25, 4.156, 4.022], [1.859, 3.312, 6.474], [9.775, 5.274, 6.538], [8.371, 3.062, 5.42], [8.092, 0.883, 8.768], [6.376, 9.642, 9.322], [1.526, 5.767, 1.942], [8.91, 9.499, 10.142], [9.046, 7.336, 8.358], [10.637, 9.019, 5.189], [4.119, 7.69, 8.139], [2.28, 10.257, 9.773], [9.305, 2.374, 2.938], [10.55, 0.782, 9.919], [2.373, 9.207, 4.143], [2.401, 8.381, 0.981], [5.448, 3.554, 7.329], [5.516, 5.636, 8.786], [3.26, 6.247, 10.128]], "Si": [[4.595, 6.788, 9.403], [3.932, 7.459, 6.541], [8.835, 5.795, 7.823], [4.641, 5.111, 4.573], [9.204, 1.998, 4.485], [9.777, 9.865, 4.062], [1.387, 2.908, 5.005], [6.643, 0.26, 8.357], [1.4, 8.179, 4.999], [4.552, 2.34, 7.858], [1.765, 5.611, 3.528], [0.951, 0.002, 8.941], [7.502, 8.406, 2.641], [4.165, 1.93, 4.961], [9.828, 8.43, 9.31], [7.38, 5.294, 2.888], [2.945, 9.842, 0.531], [1.706, 2.586, 7.936], [5.778, 5.139, 7.27], [8.475, 4.705, 5.652], [10.368, 4.141, 9.811], [8.952, 0.514, 10.116], [8.697, 2.896, 1.492], [5.876, 9.083, 0.106]], "Ta": [[1.629, 6.696, 0.342]], "Ti": [[5.837, 9.914, 5.209], [2.011, 0.129, 3.348]]}}, "structure_relaxed_by_dft": {"cubic_cell_side_angstrom": 10.645, "positions_angstrom": {"N": [[7.447, 5.364, 6.868], [7.568, 4.047, 1.817], [4.68, 5.903, 6.174]], "O": [[0.808, 5.221, 10.121], [4.889, 0.704, 4.283], [0.223, 9.328, 8.343], [0.976, 6.866, 4.174], [3.376, 5.786, 3.862], [2.516, 1.826, 4.411], [3.203, 2.774, 8.642], [4.599, 8.691, 5.793], [8.481, 5.353, 4.154], [7.449, 6.848, 2.342], [5.96, 5.317, 3.735], [9.908, 3.364, 0.509], [2.296, 7.624, 6.244], [8.82, 0.415, 4.702], [8.339, 1.378, 0.666], [2.548, 0.225, 1.715], [5.39, 7.594, 10.539], [0.06, 2.097, 5.082], [0.18, 7.699, 10.376], [0.267, 10.638, 3.218], [9.082, 4.789, 9.069], [4.098, 1.575, 6.524], [6.603, 8.938, 3.967], [5.488, 1.33, 8.7], [6.562, 10.462, 6.762], [4.559, 10.012, 0.448], [8.969, 8.912, 3.065], [1.423, 1.004, 7.732], [6.882, 9.192, 1.356], [4.448, 3.49, 4.694], [0.491, 3.175, 8.739], [1.293, 4.206, 4.042], [1.879, 3.334, 6.491], [9.8, 5.238, 6.509], [8.351, 3.072, 5.378], [8.097, 0.843, 8.728], [6.395, 9.622, 9.318], [1.595, 5.79, 1.951], [8.938, 9.463, 10.117], [9.118, 7.307, 8.324], [10.604, 8.995, 5.22], [4.091, 7.698, 8.15], [2.272, 10.308, 9.781], [9.291, 2.308, 2.906], [10.528, 0.787, 9.885], [2.335, 9.228, 4.185], [2.519, 8.341, 0.874], [5.468, 3.58, 7.36], [5.601, 5.702, 8.801], [3.269, 6.151, 10.06]], "Si": [[4.595, 6.793, 9.407], [3.902, 7.435, 6.56], [8.875, 5.765, 7.798], [4.655, 5.128, 4.602], [9.198, 2.01, 4.468], [9.758, 9.857, 4.094], [1.381, 2.955, 5.023], [6.641, 0.24, 8.341], [1.372, 8.177, 5.021], [4.576, 2.352, 7.877], [1.809, 5.653, 3.533], [0.945, 0.018, 8.929], [7.463, 8.415, 2.664], [4.129, 1.948, 4.967], [9.874, 8.413, 9.281], [7.391, 5.276, 2.882], [2.968, 9.846, 0.512], [1.735, 2.592, 7.944], [5.815, 5.158, 7.298], [8.492, 4.709, 5.616], [10.351, 4.102, 9.812], [8.941, 0.487, 10.093], [8.652, 2.86, 1.472], [5.859, 9.12, 0.112]], "Ta": [[1.678, 6.66, 0.304]], "Ti": [[5.747, 9.911, 5.21], [2.008, 0.144, 3.382]]}}, "run_times": ["a learned potential's quench at 7 K/ps in LAMMPS, 4 melts to a run, 4 runs (398 to 401 atoms): 3,337 to 4,478 s each on 4 vCPUs (AMD EPYC).", "a learned potential's quench of 6 small cells in LAMMPS (80 atoms): 223 s on 4 vCPUs (AMD EPYC).", "r²SCAN relaxation, 6 runs (80 atoms): 35 to 70 s each on 16 vCPUs (AMD EPYC, Intel Xeon).", "r²SCAN single point, 6 runs (80 atoms): 7 to 12 s each on 16 vCPUs (AMD EPYC, Intel Xeon).", "HSE06 single point, 6 runs (80 atoms): 14 to 47 s each on 16 vCPUs (AMD EPYC, Intel Xeon)."]}